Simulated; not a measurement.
{"material": "Pnma PtSi(011) on I4/mcm TlInSe₂(110)", "family": "metals on semiconductors and insulators", "design": {"substrate": "TlInSe2", "film": "PtSi", "fit": 1}, "method": "One abrupt interface between two stoichiometric slabs in vacuum, at 0 K, with the film strained to the substrate. Indices are on the axes of each space group's standard setting. Each crystal was relaxed beforehand in r²SCAN+rVV10 in VASP. The learned potential PET-MAD ranked its faces and endings, and with D3 chose the arrangement, and but for magnetic metals and some other magnets set the film's thinning and inner displacements and each slab's far face, which DFT holds as they are. r²SCAN+rVV10 in our DFT code (PAW, 480 eV, dipole correction) relaxed up to 6 Å on each side of the interface, and the same atoms of each slab alone, for up to three pairs of endings. The values are those of the pair with the highest work of separation less the cost of its two cuts, which is the potential's less what the bare slabs gain in DFT. Band edges are those of the unstrained bulk crystals in HSE06, plus any spin–orbit shift, lined up by the atoms' potentials in each slab's middle, and followed to the interface along any field there. The spin–orbit shifts of TlInSe₂ are HSE06's own, on that build. They're how far the whole zone's edges move, against the mean potential, when the coupling is turned on.", "check_against_measurements": {"summary": "The barriers were compared with published measurements on 249 pairs, whatever face was measured and with a pair's two barriers related by its measured gap, and were 0.45 eV off for electrons and 0.53 for holes (root mean square), with the largest misses on wide gaps. Their differences between two substrates under one metal beat predicting none, though for electrons only narrowly without the gaps of over 5 eV, but those between two metals on one substrate didn't: they were 0.44 eV off against 0.38, though 70% of those measured at 0.2 eV or more had the right sign. The works were compared with those of 62 pairs, mostly from liquid drops on ceramics or glass and then raised by 28% (the median by which the solid metals' calculated surface energies exceed their liquids' measured surface tensions), and were 0.76 J/m² too high on average, most of all on nitrides, SiC and diamond, and their differences were worse than predicting none (1.04 against 0.54 J/m²). The dipole is unchecked. Where two metals' barriers were calculated to differ by 0.65 eV or more, the measured difference was typically a third of that, so a ranking of metals is the calculation's, and may not hold in real contacts. The 25 electron barriers that were calculated at 0.6 eV or less, with 1.5 eV or more for holes, were 0.5 eV too low on average. About a fifth of the library was added after this comparison: most of its magnets, ordered alloys and semimetals, every crystal of over 24 atoms, and those with Pr, Nd or a noble gas. Eleven electron barriers with those metals, seven of them Cr's, were then 0.77 eV off, or 0.43 without Cr on BN, which was 2.2 eV too low. Three more were stopped unfinished.", "properties": {"electron barrier": {"bar": "missed, with an error in a change of substrate of 0.63 eV, against a bar of 0.40 and 1.31 for predicting no change", "least_change_taken_as_resolved": "0.65 eV"}, "hole barrier": {"bar": "missed, with an error in a change of substrate of 0.80 eV, against a bar of 0.40 and 1.71 for predicting no change", "least_change_taken_as_resolved": "0.8 eV"}}, "failed": {"a barrier's change between two metals on one substrate": "an error of 0.44 eV, against a bar of 0.40 and 0.38 for predicting no change", "work of separation": "an error in a change of 1.04 J/m², against a bar of 0.45 and 0.54 for predicting no change"}}, "known_limit": "Against measurements of liquid metals on crystals with a gap, this method's works of separation did worse than predicting no change. They are those of ideal, clean faces, and can be many times the measured ones, above all on diamond, SiC and nitrides.", "warnings": ["Nothing tests how far the two crystals would react in time, or whether this interface could be grown. Other faces, endings or oxygen contents can give very different values."], "caution": "Some of these results are doubtful; see the notes after them.", "substrate": {"formula": "TlInSe2", "space_group": "I4/mcm", "lattice_lengths_A": [8.07, 8.07, 6.866], "face": "(110)", "cells_in_the_ending": 1, "outer_planes_before_relaxing": "Tl, Se at 0.9 Å, In₂Se₂ at 2.9 Å (the cut goes through a plane of Tl₂, and leaves it partly filled, with Tl)", "on_the_relaxed_bare_face": "each element's outermost atom lies at a depth of 0.0 Å for Tl, 0.5 Å for Se and 2.5 Å for In", "hse06_gap_eV": 0.9, "r2scan_rvv10_gap_without_spin_orbit_coupling_eV": 0.93, "spin_orbit_coupling_included": true, "bare_ionisation_energy_eV": 4.58, "bare_electron_affinity_eV": 3.68}, "film": {"formula": "PtSi", "space_group": "Pnma", "lattice_lengths_A": [5.611, 3.606, 5.932], "face": "(011)", "cells_in_the_ending": 1, "outer_planes_before_relaxing": "Si₂, Pt₂ at 0.9 Å, Pt₂ at 1.2 Å, Si₂ at 2.1 Å", "on_the_relaxed_bare_face": "each element's outermost atom lies at a depth of 0.0 Å for Si and 0.9 Å for Pt", "note": "The lattice lengths are the unstrained crystal's, and the bare levels the strained film's.", "bare_work_function_eV": 5.01}, "fit": "2 cells of PtSi(011) on 2 of TlInSe₂(110), with [01-1] along [001], in 78.4 Å² and 128 atoms; the film is strained by +1.7% and −1.1% in the plane and −0.4% along its normal", "values": {"electron_barrier_eV": -0.09, "hole_barrier_eV": 0.99, "work_of_separation_J_per_m2": 0.64, "shortest_distance_across_A": 2.41, "interface_dipole_eV": 1.42}, "standard_errors": {"electron_barrier_eV": 0.09, "hole_barrier_eV": 0.09, "interface_dipole_eV": 0.09}, "definitions": {"electron_barrier_eV": "The substrate's conduction edge less the Fermi level.", "hole_barrier_eV": "The Fermi level less the substrate's valence edge.", "work_of_separation_J_per_m2": "The energy to part the interface into two relaxed slabs, with the film still strained.", "shortest_distance_across_A": "The shortest distance between an atom of the substrate and one of the film.", "interface_dipole_eV": "How far joining raises the film's levels against the substrate's, from where a common vacuum level puts them.", "standard_errors": "Rough allowances for tied endings, a field in a slab, charge in r²SCAN's bands or a semimetal's gap on the k-mesh. They aren't statistical, and leave out the method's own error."}, "search": ["the learned potential PET-MAD, with D3's dispersion, relaxed 32 placings, and has a work of separation of 0.72 J/m² for this one", "TlInSe₂ ends, before relaxing and in one cell of its face, in Tl, Se at 0.9 Å, In₂Se₂ at 2.9 Å (the cut goes through a plane of Tl₂, and leaves it partly filled, with Tl)", "PtSi ends, before relaxing and in one cell of its face, in Si₂, Pt₂ at 0.9 Å, Pt₂ at 1.2 Å, Si₂ at 2.1 Å"], "other_endings": [], "bonding": "shortest distance across 2.41 Å (Si–Se, the film's atom first); contacts within 1.17 times their covalent radii and 0.7 Å of both atoms' shortest: Si–Se 2.6 per nm² at 2.41–2.49 Å, Pt–Tl 5.1 per nm² at 2.96–3.28 Å", "structure": {"cell_A": [[3.54, 5.884, 0.0], [-9.779, 5.884, 0.0], [0.0, 0.0, 48.0]], "symbols": "Tl Se In In Se Se Se Tl Tl Se In In Se Se Se Tl Tl Se In In Se Se Se Tl Tl Se In In Se Se Se Tl Tl Se In In Se Se Se Tl Tl Se In In Se Se Se Tl Tl Se In In Se Se Se Tl Tl Se In In Se Se Se Tl Si Si Pt Pt Pt Pt Si Si Si Si Pt Pt Pt Pt Si Si Si Si Pt Pt Pt Pt Si Si Si Si Pt Pt Pt Pt Si Si Si Si Pt Pt Pt Pt Si Si Si Si Pt Pt Pt Pt Si Si Si Si Pt Pt Pt Pt Si Si Si Si Pt Pt Pt Pt Si Si", "substrate_atoms": 64, "positions_from_the_learned_potential_A": [[-7.14, 10.24, 6.59], [-5.56, 7.35, 7.1], [-6.53, 5.95, 9.07], [-1.49, 2.87, 9.08], [-2.4, 5.35, 9.1], [1.04, 3.47, 9.12], [-5.57, 7.35, 11.07], [0.88, 1.47, 11.97], [-7.12, 10.3, 11.97], [-0.68, 4.41, 12.84], [-1.56, 2.94, 14.82], [-6.45, 5.88, 14.82], [-7.26, 8.38, 14.82], [-3.87, 6.33, 14.82], [-0.68, 4.41, 16.8], [2.65, 4.41, 17.68], [0.88, 1.47, 17.68], [-5.56, 7.35, 18.55], [-6.45, 5.88, 20.53], [-4.68, 8.83, 20.53], [-2.37, 5.43, 20.53], [1.02, 3.39, 20.53], [-5.56, 7.35, 22.51], [0.88, 1.47, 23.38], [2.65, 4.41, 23.38], [-0.68, 4.4, 24.35], [-1.63, 2.91, 26.27], [-6.4, 5.94, 26.27], [-7.29, 8.37, 26.44], [-3.85, 6.32, 26.15], [-0.46, 4.28, 28.24], [0.52, 1.03, 28.9], [-4.02, 4.36, 6.59], [1.1, 7.35, 7.1], [0.13, 5.95, 9.07], [-4.61, 8.75, 9.08], [-5.52, 11.23, 9.1], [-5.62, 3.47, 9.12], [1.09, 7.35, 11.07], [-2.24, 7.35, 11.97], [-4.0, 4.41, 11.97], [-3.79, 10.3, 12.84], [-4.68, 8.83, 14.82], [0.21, 5.88, 14.82], [-0.6, 8.38, 14.82], [2.79, 6.33, 14.82], [-7.33, 4.41, 16.8], [-4.0, 4.41, 17.68], [-2.24, 7.35, 17.68], [1.09, 7.35, 18.55], [0.21, 5.88, 20.53], [-1.56, 2.94, 20.53], [-9.03, 5.43, 20.53], [-5.64, 3.39, 20.53], [-2.44, 1.47, 22.51], [-2.24, 7.35, 23.38], [-4.0, 4.41, 23.38], [-3.82, 10.29, 24.4], [-4.75, 8.77, 26.3], [0.27, 5.9, 26.24], [-0.62, 8.34, 26.33], [-0.72, 0.45, 26.1], [-6.95, 4.21, 28.2], [-2.29, 7.13, 28.82], [-4.37, 4.67, 41.4], [-1.85, 7.16, 41.41], [-3.49, 2.53, 40.62], [-4.16, 6.94, 40.62], [-2.08, 4.97, 40.36], [2.22, 6.39, 40.36], [-1.2, 2.81, 39.65], [-0.1, 6.15, 39.66], [-3.45, 6.1, 38.51], [-4.56, 2.76, 38.5], [-2.62, 3.98, 37.65], [-3.28, 8.38, 37.65], [-1.11, 6.39, 37.38], [-0.5, 2.02, 37.38], [-0.26, 4.27, 36.51], [-2.78, 1.77, 36.51], [-2.56, 7.63, 35.45], [-3.63, 4.26, 35.45], [-1.73, 5.51, 34.58], [-5.89, 4.0, 34.57], [-0.23, 7.92, 34.33], [0.44, 3.52, 34.38], [0.59, 5.8, 33.51], [-1.83, 3.25, 33.5], [-5.19, 3.16, 32.3], [-2.77, 5.71, 32.31], [-0.75, 6.88, 31.57], [-5.1, 5.48, 31.6], [-2.91, 3.44, 31.37], [1.34, 4.93, 31.45], [-2.01, 1.33, 30.47], [-0.92, 4.61, 30.59], [0.52, 1.73, 41.4], [-6.74, 10.1, 41.41], [-8.38, 5.48, 40.62], [0.73, 4.0, 40.62], [-6.97, 7.91, 40.36], [-2.67, 9.33, 40.36], [-6.09, 5.75, 39.65], [-4.99, 9.09, 39.66], [1.44, 3.16, 38.51], [-9.45, 5.7, 38.5], [-7.51, 6.92, 37.65], [1.61, 5.44, 37.65], [-6.0, 9.34, 37.38], [-5.39, 4.96, 37.38], [-5.15, 7.21, 36.51], [-7.67, 4.71, 36.51], [2.34, 4.68, 35.47], [-8.52, 7.19, 35.46], [-6.6, 8.43, 34.63], [-1.01, 1.06, 34.63], [-5.12, 10.86, 34.35], [-4.45, 6.46, 34.34], [-4.3, 8.74, 33.5], [-6.71, 6.18, 33.49], [-0.31, 0.26, 32.37], [-7.61, 8.66, 32.37], [-5.68, 9.87, 31.6], [-0.17, 2.57, 31.74], [-7.8, 6.43, 31.39], [-3.63, 7.87, 31.39], [-6.98, 4.29, 30.57], [-5.91, 7.7, 30.45]], "relaxed_positions_A": [[-7.14, 10.24, 6.59], [-5.56, 7.35, 7.1], [-6.53, 5.95, 9.07], [-1.49, 2.87, 9.08], [-2.4, 5.35, 9.1], [1.04, 3.47, 9.12], [-5.57, 7.35, 11.07], [0.88, 1.47, 11.97], [-7.12, 10.3, 11.97], [-0.68, 4.41, 12.84], [-1.56, 2.94, 14.82], [-6.45, 5.88, 14.82], [-7.26, 8.38, 14.82], [-3.87, 6.33, 14.82], [-0.68, 4.41, 16.8], [2.65, 4.41, 17.68], [0.88, 1.47, 17.68], [-5.56, 7.35, 18.55], [-6.45, 5.88, 20.53], [-4.68, 8.83, 20.53], [-2.37, 5.43, 20.53], [1.02, 3.39, 20.53], [-5.56, 7.35, 22.51], [0.88, 1.47, 23.38], [2.65, 4.41, 23.38], [-0.69, 4.39, 24.25], [-1.62, 2.92, 26.21], [-6.39, 5.94, 26.21], [-7.27, 8.37, 26.38], [-3.84, 6.33, 26.14], [-0.41, 4.25, 28.15], [0.54, 1.06, 28.9], [-4.02, 4.36, 6.59], [1.1, 7.35, 7.1], [0.13, 5.95, 9.07], [-4.61, 8.75, 9.08], [-5.52, 11.23, 9.1], [-5.62, 3.47, 9.12], [1.09, 7.35, 11.07], [-2.24, 7.35, 11.97], [-4.0, 4.41, 11.97], [-3.79, 10.3, 12.84], [-4.68, 8.83, 14.82], [0.21, 5.88, 14.82], [-0.6, 8.38, 14.82], [2.79, 6.33, 14.82], [-7.33, 4.41, 16.8], [-4.0, 4.41, 17.68], [-2.24, 7.35, 17.68], [1.09, 7.35, 18.55], [0.21, 5.88, 20.53], [-1.56, 2.94, 20.53], [-9.03, 5.43, 20.53], [-5.64, 3.39, 20.53], [-2.44, 1.47, 22.51], [-2.24, 7.35, 23.38], [-4.0, 4.41, 23.38], [-3.82, 10.29, 24.34], [-4.73, 8.8, 26.28], [0.27, 5.88, 26.16], [-0.61, 8.32, 26.27], [-0.72, 0.45, 26.07], [-6.89, 4.22, 28.17], [-2.26, 7.12, 28.81], [-4.4, 4.65, 41.44], [-1.88, 7.13, 41.44], [-3.52, 2.51, 40.65], [-4.19, 6.92, 40.65], [-2.11, 4.94, 40.39], [2.19, 6.36, 40.4], [-1.23, 2.78, 39.69], [-0.13, 6.13, 39.69], [-3.48, 6.07, 38.54], [-4.59, 2.73, 38.54], [-2.66, 3.95, 37.68], [-3.32, 8.35, 37.69], [-1.15, 6.37, 37.41], [-0.54, 1.99, 37.41], [-0.3, 4.24, 36.55], [-2.81, 1.74, 36.55], [-2.56, 7.62, 35.48], [-3.64, 4.27, 35.47], [-1.75, 5.5, 34.59], [-5.89, 3.98, 34.57], [-0.23, 7.92, 34.35], [0.41, 3.55, 34.4], [0.58, 5.81, 33.54], [-1.83, 3.22, 33.51], [-5.2, 3.18, 32.29], [-2.78, 5.71, 32.31], [-0.82, 6.9, 31.56], [-5.1, 5.47, 31.61], [-2.89, 3.43, 31.38], [1.3, 4.96, 31.48], [-2.05, 1.31, 30.46], [-0.93, 4.6, 30.56], [0.48, 1.7, 41.44], [-6.77, 10.07, 41.44], [-8.41, 5.45, 40.65], [0.7, 3.97, 40.65], [-7.0, 7.88, 40.39], [-2.7, 9.3, 40.4], [-6.12, 5.72, 39.69], [-5.02, 9.07, 39.69], [1.41, 3.13, 38.54], [-9.48, 5.68, 38.54], [-7.55, 6.89, 37.68], [1.57, 5.41, 37.69], [-6.04, 9.31, 37.41], [-5.43, 4.93, 37.41], [-5.19, 7.18, 36.55], [-7.7, 4.68, 36.55], [2.34, 4.68, 35.5], [-8.54, 7.21, 35.49], [-6.64, 8.44, 34.66], [-1.01, 1.05, 34.67], [-5.1, 10.87, 34.37], [-4.46, 6.46, 34.35], [-4.35, 8.74, 33.51], [-6.7, 6.19, 33.53], [-0.32, 0.27, 32.37], [-7.6, 8.69, 32.36], [-5.66, 9.89, 31.64], [-0.16, 2.57, 31.73], [-7.78, 6.44, 31.44], [-3.64, 7.87, 31.39], [-7.0, 4.31, 30.57], [-5.9, 7.69, 30.44]], "largest_force_eV_per_A": 0.019}, "notes_on_the_results": {"warnings": ["TlInSe₂'s bare levels, and so the dipole, are those of its partly filled plane, and may be far from a real surface's. So may the line-up, where the crystals hardly bond.", "A negative barrier's size isn't reliable, since the edges were corrected after the charge had settled, and the k-mesh misses the band's extremum. It means that there is little or no barrier, and that the other is about the gap.", "The comparison with measurements had no search of the whole zone, and took every spin–orbit shift from r²SCAN, so it doesn't test how the edges of TlInSe₂ are found here."]}, "run_times": ["structure search with the learned potential PET-MAD and D3 (128 atoms): 262 s on 16 vCPUs (AMD EPYC).", "r²SCAN+rVV10 potentials and edges of a bulk crystal in our DFT code (8 atoms): 6 s on 16 vCPUs (AMD EPYC).", "HSE06 band edges of a bulk crystal in our DFT code (8 atoms): 34 s on 16 vCPUs (Intel Xeon).", "r²SCAN+rVV10 relaxation of a slab in our DFT code, 3 runs (64 to 128 atoms): 53 to 400 s each on 16 vCPUs (AMD EPYC, Intel Xeon).", "r²SCAN+rVV10 single point of a slab in our DFT code (128 atoms): 356 s on 60 vCPUs (Intel Xeon).", "r²SCAN+rVV10 single point of a slab in our DFT code, 2 runs (64 atoms): 59 to 306 s each on 16 vCPUs (AMD EPYC, Intel Xeon).", "HSE06 band edges of TlInSe₂, at listed points and over the zone, in our DFT code (8 atoms): 14 s on 16 vCPUs (AMD EPYC).", "HSE06 band edges of TlInSe₂ over the zone, without and with spin–orbit coupling, each started from r²SCAN, in our DFT code (8 atoms): 82 s on 16 vCPUs (Intel Xeon)."]}